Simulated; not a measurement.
{"series": "OH replaced by X (5.6 per nm², or 3/2 for each (1×1) cell of the unreconstructed face), on hydroxylated monoclinic ZrO₂(001), with 7.5 bridging OH per nm²", "what_changes": "the halogen X", "about": "These values are gathered from the members' own records, and the series may have further members that aren't given here. A pair of members is compared in the methods that have both. The methods disagree on it if two put it in opposite orders, each by more than any stated margin, and it's otherwise too close to tell if one is within that margin. Signs are counted likewise. A percentage is null where the mean size is within the margin. Agreement between methods doesn't show that they're right.", "quantities": [{"quantity": "the mean energy of OH(surface) + HX(g) → X(surface) + H₂O(g), in eV", "methods_and_checks": ["r²SCAN+rVV10, on the lowest structures that a search on learned potentials and DFT's relaxations found. A mean or a change counts from the starting surface. RPBE, rev-vdW-DF2 and HSE06 are single points on the r²SCAN+rVV10 structures and lattice, and of those only rev-vdW-DF2 has dispersion. The cell keeps the untreated lattice, so a modified layer can be strained. Energies have no zero-point, thermal or spin–orbit terms, and none is a barrier. These values haven't been checked against measurements."], "members": [{"member": "F", "note": "The added atoms lie on the surface, and break none of its back bonds.", "r²SCAN+rVV10": -0.43, "RPBE": -0.54, "rev-vdW-DF2": -0.39, "HSE06": -0.45}, {"member": "Cl", "note": "The added atoms lie on the surface, and break none of its back bonds. New bonds among the surface's own atoms: 1 Zr–O.", "r²SCAN+rVV10": 0.03, "RPBE": 0.12, "rev-vdW-DF2": 0.05, "HSE06": 0.08}, {"member": "Br", "note": "The added atoms lie on the surface, and break none of its back bonds.", "r²SCAN+rVV10": 0.02, "RPBE": 0.08, "rev-vdW-DF2": 0.04, "HSE06": 0.05}], "agreement": {"margin": 0.03, "all methods": {"on_each_member's_sign": {"agree": 1, "disagree": 0, "too_close_to_tell": 2}, "on_each_pair's_order": {"agree": 2, "disagree": 0, "too_close_to_tell": 1}}, "RPBE against r²SCAN+rVV10": {"on_each_member's_sign": {"agree": 1, "disagree": 0, "too_close_to_tell": 2}, "on_each_pair's_order": {"agree": 2, "disagree": 0, "too_close_to_tell": 1}, "mean_difference": 0.0133, "mean_absolute_difference_as_percent_of_the_mean_size": 54.2, "mean_absolute_difference_in_changes_between_members_as_percent_of_their_mean_size": 43.5}, "rev-vdW-DF2 against r²SCAN+rVV10": {"on_each_member's_sign": {"agree": 1, "disagree": 0, "too_close_to_tell": 2}, "on_each_pair's_order": {"agree": 2, "disagree": 0, "too_close_to_tell": 1}, "mean_difference": 0.0267, "mean_absolute_difference_as_percent_of_the_mean_size": 16.7, "mean_absolute_difference_in_changes_between_members_as_percent_of_their_mean_size": 4.3}, "HSE06 against r²SCAN+rVV10": {"on_each_member's_sign": {"agree": 1, "disagree": 0, "too_close_to_tell": 2}, "on_each_pair's_order": {"agree": 2, "disagree": 0, "too_close_to_tell": 1}, "mean_difference": 0.02, "mean_absolute_difference_as_percent_of_the_mean_size": 20.8, "mean_absolute_difference_in_changes_between_members_as_percent_of_their_mean_size": 15.2}}}, {"quantity": "the rise of the vacuum level over the slab's inside, in eV", "methods_and_checks": ["r²SCAN+rVV10, on the lowest structures that a search on learned potentials and DFT's relaxations found. A mean or a change counts from the starting surface. RPBE, rev-vdW-DF2 and HSE06 are single points on the r²SCAN+rVV10 structures and lattice, and of those only rev-vdW-DF2 has dispersion. The cell keeps the untreated lattice, so a modified layer can be strained. Energies have no zero-point, thermal or spin–orbit terms, and none is a barrier. These values haven't been checked against measurements."], "members": [{"member": "F", "r²SCAN+rVV10": 0.85, "RPBE": 0.83, "rev-vdW-DF2": 0.83, "HSE06": 0.88}, {"member": "Cl", "r²SCAN+rVV10": 0.96, "RPBE": 0.99, "rev-vdW-DF2": 0.9, "HSE06": 0.93}, {"member": "Br", "r²SCAN+rVV10": 1.53, "RPBE": 1.5, "rev-vdW-DF2": 1.4, "HSE06": 1.52}], "agreement": {"margin": 0.03, "all methods": {"on_each_member's_sign": {"agree": 3, "disagree": 0}, "on_each_pair's_order": {"agree": 3, "disagree": 0}}, "RPBE against r²SCAN+rVV10": {"on_each_member's_sign": {"agree": 3, "disagree": 0}, "on_each_pair's_order": {"agree": 3, "disagree": 0}, "mean_difference": -0.00667, "mean_absolute_difference_as_percent_of_the_mean_size": 2.4, "mean_absolute_difference_in_changes_between_members_as_percent_of_their_mean_size": 8.8}, "rev-vdW-DF2 against r²SCAN+rVV10": {"on_each_member's_sign": {"agree": 3, "disagree": 0}, "on_each_pair's_order": {"agree": 3, "disagree": 0}, "mean_difference": -0.07, "mean_absolute_difference_as_percent_of_the_mean_size": 6.3, "mean_absolute_difference_in_changes_between_members_as_percent_of_their_mean_size": 16.2}, "HSE06 against r²SCAN+rVV10": {"on_each_member's_sign": {"agree": 3, "disagree": 0}, "on_each_pair's_order": {"agree": 3, "disagree": 0}, "mean_difference": -0.00333, "mean_absolute_difference_as_percent_of_the_mean_size": 2.1, "mean_absolute_difference_in_changes_between_members_as_percent_of_their_mean_size": 8.8}}}, {"quantity": "the energy to take off ZrX₄(g), in eV", "methods_and_checks": ["r²SCAN+rVV10. Each value is one local removal from the lowest structure that a search found, with ligands from within 5 Å. What stays behind was only relaxed, so a value is an upper bound, and can jump by several eV between members with the atom that was within reach and how well its hole heals. All the methods share those structures, so their agreement doesn't make such a jump a trend in etching. None has been checked against a measurement. RPBE, rev-vdW-DF2 and HSE06 are single points on the r²SCAN+rVV10 structures and lattice, and of those only rev-vdW-DF2 has dispersion. The cell keeps the untreated lattice, so a modified layer can be strained. Energies have no zero-point, thermal or spin–orbit terms, and none is a barrier."], "members": [{"member": "F", "note": "Bonds cut: 4 Zr–O and 6 Zr–F. It had 2 of its 4 ligands, and took 2 from other atoms.", "r²SCAN+rVV10": 5.81, "RPBE": 2.5, "rev-vdW-DF2": 4.8, "HSE06": 4.44}, {"member": "Cl", "note": "Bonds cut: 5 Zr–O and 8 Zr–Cl. It had 1 of its 4 ligands, but by the net change it left 1 of those behind, and took 4 from other atoms.", "r²SCAN+rVV10": 3.96, "RPBE": 0.1, "rev-vdW-DF2": 3.24, "HSE06": 2.18}, {"member": "Br", "note": "Bonds cut: 6 Zr–Br and 4 Zr–O. It had 2 of its 4 ligands, but by the net change it left 1 of those behind, and took 3 from other atoms.", "r²SCAN+rVV10": 3.86, "RPBE": 0.3, "rev-vdW-DF2": 3.2, "HSE06": 2.19}], "agreement": {"margin": 0.03, "all methods": {"on_each_member's_sign": {"agree": 3, "disagree": 0}, "on_each_pair's_order": {"agree": 2, "disagree": 1}}, "RPBE against r²SCAN+rVV10": {"on_each_member's_sign": {"agree": 3, "disagree": 0}, "on_each_pair's_order": {"agree": 2, "disagree": 1}, "mean_difference": -3.58, "mean_absolute_difference_as_percent_of_the_mean_size": 78.7, "mean_absolute_difference_in_changes_between_members_as_percent_of_their_mean_size": 28.2}, "rev-vdW-DF2 against r²SCAN+rVV10": {"on_each_member's_sign": {"agree": 3, "disagree": 0}, "on_each_pair's_order": {"agree": 3, "disagree": 0}, "mean_difference": -0.797, "mean_absolute_difference_as_percent_of_the_mean_size": 17.5, "mean_absolute_difference_in_changes_between_members_as_percent_of_their_mean_size": 17.9}, "HSE06 against r²SCAN+rVV10": {"on_each_member's_sign": {"agree": 3, "disagree": 0}, "on_each_pair's_order": {"agree": 2, "disagree": 0, "too_close_to_tell": 1}, "mean_difference": -1.61, "mean_absolute_difference_as_percent_of_the_mean_size": 35.4, "mean_absolute_difference_in_changes_between_members_as_percent_of_their_mean_size": 21.0}}}]}